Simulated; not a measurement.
{"formula": "Ba2Sc3Sn4", "space_group": "P2_1/c", "property": "orbital make-up of the electronic states", "method": {"name": "r²SCAN, with Löwdin's projections of the states", "program": "our DFT code", "known_error": "In our tests on 61 crystals, our DFT code and VASP agreed within 0.05 eV on a centre and 1 point on a share nine times in ten, but another choice of orbitals often changes a share by 10 to 60% of itself, and typically moves a centre by 0.1 eV, or by 0.3 for an early metal's d and 0.7 for a metal's p."}, "notes": ["Our DFT code projects the states on free atoms' orbitals, made orthogonal by Löwdin's method, and our own script averages over energy, so counts and shares are approximate.", "A shell's centre is the mean energy of the middle 80% of its filled states, over all its element's atoms, and its marks are the means around their 10% and 90% points. Its count includes its share of the bonds, so a formally empty shell has one too.", "Energies are from the Fermi level, and states are counted down to −17 eV. A shell may have gaps between its marks, so its centre is a mean and needn't be a level. Weight in a distant band can pull a mark far out, and the centre too.", "Densities of states are of both spins, and are converged to about 5%, except beside narrow peaks and in dips. Those at the Fermi level are averaged over about 0.1 eV, so beside a steep edge they take in its tail.", "The rest of the states lies in shells that aren't named, such as most elements' outer s, or in no orbital, as between the atoms. Most metals' empty p shells aren't projected on, so their neighbours' counts and shares take in part of that weight.", "The empty d shell of Ba is projected on for the shares, and not for the counts.", "The d shells of Ba and Sc are wide enough to take in part of the neighbours' states, so their weight in the filled states and at the Fermi level can be too high.", "These states are calculated without spin–orbit coupling, which would split Ba 5p and Sn 5p.", "The remaining notes are on the crystal's structure and ground state.", "r²SCAN can give a metal moments that are too large, or that the real one lacks, and can choose the wrong order."], "caution": "The crystal's structure or ground state is in some doubt; see the notes after the results.", "structure": {"cell": {"a": 8.318, "b": 8.363, "c": 8.042, "beta": 107.85}, "sites": [["Ba", "4e", 0.3175, 0.1674, 0.4426], ["Sc", "2a", 0, 0, 0], ["Sc", "4e", 0.242, 0.6639, 0.2475], ["Sn", "4e", -0.0044, 0.1309, 0.6364], ["Sn", "4e", 0.4026, 0.5493, 0.6193]], "relaxed_in": "r²SCAN", "starting_structure": "a guess, made by putting other elements into a known structure and scaling its cell"}, "values": {"filled_shells": {"Ba 5p": {"electrons_per_atom": 6.0, "centre_eV": -13.68, "lower_mark_eV": -13.9, "upper_mark_eV": -13.0}, "Sc 3d": {"electrons_per_atom": 1.7, "centre_eV": -1.45, "lower_mark_eV": -4.8, "upper_mark_eV": -0.4}, "Sn 5s": {"electrons_per_atom": 1.5, "centre_eV": -7.25, "lower_mark_eV": -8.4, "upper_mark_eV": -5.2}, "Sn 5p": {"electrons_per_atom": 3.5, "centre_eV": -1.92, "lower_mark_eV": -4.4, "upper_mark_eV": -0.8}}, "states_at_the_fermi_level_per_eV_per_atom": 0.22, "mean_states_per_eV_per_atom_in_ranges_from_the_fermi_level": {"−1.5 to 0 eV": 0.73, "−0.3 to 0 eV": 0.13, "0 to 0.3 eV": 0.76, "0 to 1.5 eV": 0.87}, "shares_at_the_fermi_level_percent": {"Sc 3d": 57, "Sn 5p": 21, "Ba 5d": 15, "Sn 5s": 1, "the rest": 5}, "states_at_the_fermi_level_per_eV_per_atom_of_its_element": {"Ba 5d": 0.15, "Sc 3d": 0.38, "Sn 5s": 0.007, "Sn 5p": 0.1}}, "ground_state": {"method": "r²SCAN", "program": "our DFT code", "energy_above_hull_meV_per_atom": 76, "magnetic_order": "ferromagnetic", "kind_of_order_is_decided_in_this_method": false}, "notes_on_the_results": {"notes": ["Within 1.5 eV of the Fermi level the density of states, per eV and atom and averaged over about 0.1 eV, is highest (1.23) at −1.25 eV. It stays above half of that from −2.28 to −0.48 eV, which reaches beyond those 1.5 eV. Within 1.5 eV of the Fermi level it is lowest (0.12) at −0.15 eV.", "The remaining notes are on the crystal's structure and ground state.", "The magnetic order is undecided, since the lowest states are too close to rank with confidence."]}, "run_times": {"this_property": ["Our DFT code, r²SCAN single point with density of states, 2 runs (18 atoms, 5×5×5 k-mesh, 648-point k-mesh for the density of states, spin-polarised): 5.4 to 6.1 min each on 16 vCPUs (AMD EPYC).", "Of these, the runs added for the analysis of the shells (methods run: r²SCAN) used 98 vCPU-minutes.", "Of these, the runs added for the analysis of the Fermi level (methods run: r²SCAN) used 87 vCPU-minutes.", "A calculation may also rest on runs that weren't added for it."]}}